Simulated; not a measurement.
{"material": "Pm-3m TmAu(100) on P2₁ HfZrO₄(001) [ferroelectric hafnia (100)]", "family": "metals on semiconductors and insulators", "design": {"substrate": "HfZrO4 P2_1", "film": "TmAu", "fit": 1}, "method": "One abrupt interface between two stoichiometric slabs in vacuum, at 0 K, with the film strained to the substrate. Indices are on the axes of each space group's standard setting. Each crystal was relaxed beforehand in r²SCAN+rVV10 in VASP. The learned potential PET-MAD ranked its faces and endings, and with D3 chose the arrangement, and but for magnetic metals and some other magnets set the film's thinning and inner displacements and each slab's far face, which DFT holds as they are. r²SCAN+rVV10 in our DFT code (PAW, 480 eV, dipole correction) relaxed up to 6 Å on each side of the interface, and the same atoms of each slab alone, for up to three pairs of endings. The values are those of the pair with the highest work of separation less the cost of its two cuts, which is the potential's less what the bare slabs gain in DFT. Band edges are those of the unstrained bulk crystals in HSE06, plus any spin–orbit shift from r²SCAN in VASP, lined up by the atoms' potentials in each slab's middle, and followed to the interface along any field there.", "check_against_measurements": {"summary": "The barriers were compared with published measurements on 249 pairs, whatever face was measured and with a pair's two barriers related by its measured gap, and were 0.45 eV off for electrons and 0.53 for holes (root mean square), with the largest misses on wide gaps. Their differences between two substrates under one metal beat predicting none, though for electrons only narrowly without the gaps of over 5 eV, but those between two metals on one substrate didn't: they were 0.44 eV off against 0.38, though 70% of those measured at 0.2 eV or more had the right sign. The works were compared with those of 62 pairs, mostly from liquid drops on ceramics or glass and then raised by 28% (the median by which the solid metals' calculated surface energies exceed their liquids' measured surface tensions), and were 0.76 J/m² too high on average, most of all on nitrides, SiC and diamond, and their differences were worse than predicting none (1.04 against 0.54 J/m²). The dipole is unchecked. Where two metals' barriers were calculated to differ by 0.65 eV or more, the measured difference was typically a third of that, so a ranking of metals is the calculation's, and may not hold in real contacts. The 25 electron barriers that were calculated at 0.6 eV or less, with 1.5 eV or more for holes, were 0.5 eV too low on average. About a fifth of the library was added after this comparison: most of its magnets, ordered alloys and semimetals, every crystal of over 24 atoms, and those with Pr, Nd or a noble gas. Eleven electron barriers with those metals, seven of them Cr's, were then 0.77 eV off, or 0.43 without Cr on BN, which was 2.2 eV too low. Three more were stopped unfinished.", "properties": {"electron barrier": {"bar": "missed, with an error in a change of substrate of 0.63 eV, against a bar of 0.40 and 1.31 for predicting no change", "least_change_taken_as_resolved": "0.65 eV"}, "hole barrier": {"bar": "missed, with an error in a change of substrate of 0.80 eV, against a bar of 0.40 and 1.71 for predicting no change", "least_change_taken_as_resolved": "0.8 eV"}}, "failed": {"a barrier's change between two metals on one substrate": "an error of 0.44 eV, against a bar of 0.40 and 0.38 for predicting no change", "work of separation": "an error in a change of 1.04 J/m², against a bar of 0.45 and 0.54 for predicting no change"}}, "known_limit": "Against measurements of liquid metals on crystals with a gap, this method's works of separation did worse than predicting no change. They are those of ideal, clean faces, and can be many times the measured ones, above all on diamond, SiC and nitrides. Where our DFT code holds a lanthanide's 4f shell in the core, it uses pslibrary's PAW files with an added f projector. That projector was set by agreement with VASP, so a repeat in VASP isn't wholly independent.", "warnings": ["Under this face, HfZrO₄'s ordered cell has planes with unlike shares of Hf and Zr, where a random alloy's are alike. So its bare levels and the values belong to this ordering and ending, and needn't be the alloy's.", "The 4f electrons of Tm are held in the core, as for a trivalent atom, by pslibrary's PAW files with an added f projector that was set by agreement with VASP.", "HfZrO₄ is a small ordered cell, which stands for a crystal whose mixed atoms are usually disordered. Its gap and band edges may differ from a random one's by a few tenths of an eV.", "Nothing tests how far the two crystals would react in time, or whether this interface could be grown. Other faces, endings or oxygen contents can give very different values."], "caution": "Some of these results are doubtful; see the notes after them.", "substrate": {"formula": "HfZrO4", "space_group": "P2_1", "lattice_lengths_A": [5.039, 5.06, 5.247], "face": "(001)", "cells_in_the_ending": 1, "outer_planes_before_relaxing": "O, O at 0.5 Å, Zr at 1.1 Å, Zr at 1.4 Å (the cut goes through a plane of O₂, and leaves it partly filled, with O)", "on_the_relaxed_bare_face": "each element's outermost atom lies at a depth of 0.0 Å for O, 1.0 Å for Zr and 3.5 Å for Hf", "hse06_gap_eV": 5.72, "r2scan_rvv10_gap_without_spin_orbit_coupling_eV": 4.6, "spin_orbit_coupling_included": true, "bare_ionisation_energy_eV": 8.58, "bare_electron_affinity_eV": 2.86}, "film": {"formula": "TmAu", "space_group": "Pm-3m", "lattice_lengths_A": [3.51, 3.51, 3.51], "face": "(100)", "cells_in_the_ending": 1, "outer_planes_before_relaxing": "Tm, Au at 1.8 Å", "on_the_relaxed_bare_face": "each element's outermost atom lies at a depth of 0.0 Å for Tm and 1.4 Å for Au", "note": "The lattice lengths are the unstrained crystal's, and the bare levels the strained film's.", "bare_work_function_eV": 3.46}, "fit": "2 cells of TmAu(100) on 1 of HfZrO₄(001), with [01-1] along [100], in 25.5 Å² and 64 atoms; the film is strained by +2.0% and +1.5% in the plane and −1.9% along its normal", "values": {"electron_barrier_eV": 1.1, "hole_barrier_eV": 4.62, "work_of_separation_J_per_m2": 3.15, "shortest_distance_across_A": 2.2, "interface_dipole_eV": -0.49}, "standard_errors": {"work_of_separation_J_per_m2": 0.03, "electron_barrier_eV": 0.12, "hole_barrier_eV": 0.12, "interface_dipole_eV": 0.03, "shortest_distance_across_A": 0.01}, "definitions": {"electron_barrier_eV": "The substrate's conduction edge less the Fermi level.", "hole_barrier_eV": "The Fermi level less the substrate's valence edge.", "work_of_separation_J_per_m2": "The energy to part the interface into two relaxed slabs, with the film still strained.", "shortest_distance_across_A": "The shortest distance between an atom of the substrate and one of the film.", "interface_dipole_eV": "How far joining raises the film's levels against the substrate's, from where a common vacuum level puts them.", "standard_errors": "Rough allowances for tied endings, a field in a slab, charge in r²SCAN's bands or a semimetal's gap on the k-mesh. They aren't statistical, and leave out the method's own error."}, "search": ["the learned potential PET-MAD, with D3's dispersion, relaxed 32 placings of 4 pairs of endings, and has a work of separation of 3.24 J/m² for this one", "HfZrO₄ ends, before relaxing and in one cell of its face, in O, O at 0.5 Å, Zr at 1.1 Å, Zr at 1.4 Å (the cut goes through a plane of O₂, and leaves it partly filled, with O)", "TmAu ends, before relaxing and in one cell of its face, in Tm, Au at 1.8 Å", "HfZrO₄'s indices are on its ordered cell's axes, and its (001) is the (100) face of its parent ferroelectric hafnia", "the potential has no spin, and was given Y in place of Tm"], "other_endings": ["in the same DFT with HfZrO₄ ending in O, O at 0.5 Å, Hf at 1.0 Å, Hf at 1.4 Å (the cut goes through a plane of O₂, and leaves it partly filled, with O), which ranks 0.07 J/m² behind: electron barrier 0.86 eV, hole barrier 4.86 eV, dipole −0.43 eV and work of separation 3.09 J/m², with a bare ionisation energy of 8.74 eV for HfZrO₄ and Tm–O nearest across (its joined cell's furthest atom, of O, moved 0.45 Å)", "another pair of endings ties with the first, in this ranking or in the potential's alone, so its values could have come first"], "bonding": "shortest distance across 2.20 Å (Tm–O, the film's atom first); contacts within 1.17 times their covalent radii and 0.7 Å of both atoms' shortest: Tm–O 15.7 per nm² at 2.20–2.34 Å", "structure": {"cell_A": [[5.039, 0.0, 0.0], [0.0, 5.06, 0.0], [0.0, 0.0, 48.0]], "symbols": "O O Hf Hf O O O O Zr Zr O O O O Hf Hf O O O O Zr Zr O O O O Hf Hf O O O O Zr Zr O O O O Hf Hf O O O O Zr Zr O O Au Tm Au Tm Au Tm Au Tm Au Tm Au Tm Au Tm Au Tm", "substrate_atoms": 48, "positions_from_the_learned_potential_A": [[0.01, 1.22, 6.89], [2.49, 3.9, 7.08], [1.21, 2.5, 7.82], [3.81, 0.03, 8.01], [2.71, 1.57, 8.69], [0.1, 3.77, 8.93], [0.1, 1.25, 9.48], [2.78, 4.21, 9.82], [3.83, 2.51, 10.43], [1.19, 0.0, 10.73], [2.17, 1.77, 11.32], [4.86, 3.79, 11.75], [4.84, 1.26, 12.05], [2.17, 4.34, 12.53], [1.16, 2.52, 13.05], [3.87, 5.05, 13.39], [2.86, 1.8, 13.91], [0.2, 3.78, 14.44], [0.19, 1.25, 14.61], [2.89, 4.36, 15.15], [3.86, 2.51, 15.68], [1.18, 5.04, 16.01], [2.14, 1.83, 16.54], [4.84, 3.78, 17.08], [4.83, 1.25, 17.25], [2.17, 4.34, 17.78], [1.16, 2.52, 18.3], [3.87, 5.05, 18.64], [2.86, 1.8, 19.16], [0.2, 3.78, 19.68], [0.19, 1.25, 19.85], [2.9, 4.36, 20.4], [3.86, 2.51, 20.93], [1.18, 5.04, 21.26], [2.14, 1.83, 21.79], [4.87, 3.79, 22.34], [4.81, 1.26, 22.53], [2.23, 4.3, 23.08], [1.18, 2.53, 23.52], [3.88, 5.06, 23.88], [2.75, 1.69, 24.59], [0.22, 3.83, 24.88], [0.17, 1.32, 25.08], [2.98, 4.31, 25.87], [3.98, 2.55, 26.22], [1.24, 0.15, 26.33], [2.55, 1.53, 27.38], [0.17, 3.85, 27.48], [1.34, 0.11, 41.11], [1.34, 2.64, 39.56], [1.35, 0.12, 37.72], [1.35, 2.64, 35.96], [1.35, 0.11, 34.24], [1.33, 2.63, 32.45], [1.39, 0.04, 30.68], [1.25, 2.52, 28.9], [3.86, 2.64, 41.11], [3.86, 0.11, 39.56], [3.86, 2.65, 37.72], [3.87, 0.11, 35.96], [3.87, 2.64, 34.24], [3.89, 0.13, 32.4], [3.8, 2.69, 30.71], [3.91, 0.16, 28.77]], "relaxed_positions_A": [[0.01, 1.22, 6.89], [2.49, 3.9, 7.08], [1.21, 2.5, 7.82], [3.81, 0.03, 8.01], [2.71, 1.57, 8.69], [0.1, 3.77, 8.93], [0.1, 1.25, 9.48], [2.78, 4.21, 9.82], [3.83, 2.51, 10.43], [1.19, 0.0, 10.73], [2.17, 1.77, 11.32], [4.86, 3.79, 11.75], [4.84, 1.26, 12.05], [2.17, 4.34, 12.53], [1.16, 2.52, 13.05], [3.87, 5.05, 13.39], [2.86, 1.8, 13.91], [0.2, 3.78, 14.44], [0.19, 1.25, 14.61], [2.89, 4.36, 15.15], [3.86, 2.51, 15.68], [1.18, 5.04, 16.01], [2.14, 1.83, 16.54], [4.84, 3.78, 17.08], [4.83, 1.25, 17.25], [2.17, 4.34, 17.78], [1.16, 2.52, 18.3], [3.87, 5.05, 18.64], [2.86, 1.8, 19.16], [0.2, 3.78, 19.68], [0.19, 1.25, 19.85], [2.9, 4.36, 20.4], [3.86, 2.51, 20.93], [1.18, 5.04, 21.26], [2.14, 1.83, 21.79], [4.86, 3.79, 22.3], [4.82, 1.25, 22.51], [2.2, 4.33, 23.04], [1.17, 2.52, 23.54], [3.86, 5.06, 23.91], [2.82, 1.79, 24.48], [0.22, 3.81, 24.87], [0.21, 1.29, 25.1], [2.97, 4.4, 25.78], [3.93, 2.53, 26.19], [1.18, 0.07, 26.46], [2.49, 1.57, 27.34], [-0.04, 3.82, 27.49], [1.24, 0.1, 40.83], [1.24, 2.63, 39.28], [1.24, 0.1, 37.44], [1.24, 2.63, 35.69], [1.24, 0.1, 33.97], [1.23, 2.62, 32.25], [1.28, 0.05, 30.49], [1.19, 2.56, 28.81], [3.76, 2.63, 40.83], [3.76, 0.1, 39.28], [3.76, 2.63, 37.44], [3.76, 0.1, 35.69], [3.76, 2.63, 33.97], [3.78, 0.11, 32.21], [3.72, 2.66, 30.63], [3.77, 0.17, 28.72]], "largest_force_eV_per_A": 0.068}, "notes_on_the_results": {"warnings": ["HfZrO₄'s bare levels, and so the dipole, are those of its partly filled plane, and may be far from a real surface's. So may the line-up, where the crystals hardly bond."]}, "run_times": ["structure search with the learned potential PET-MAD and D3 (64 atoms): 190 s on 16 vCPUs (AMD EPYC).", "r²SCAN+rVV10 potentials and edges of a bulk crystal in our DFT code (12 atoms): 9 s on 16 vCPUs (AMD EPYC).", "HSE06 band edges of a bulk crystal in our DFT code (12 atoms): 15 s on 16 vCPUs (Intel Xeon).", "r²SCAN+rVV10 relaxation of a slab in our DFT code, 5 runs (16 to 64 atoms): 55 to 386 s each on 16 vCPUs (AMD EPYC, Intel Xeon).", "r²SCAN+rVV10 single point of a slab in our DFT code, 5 runs (16 to 64 atoms): 40 to 163 s each on 16 vCPUs (AMD EPYC, Intel Xeon)."]}